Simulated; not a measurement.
{"material": "I-42m V₃S(100) on Pnma GeS(100)", "family": "metals on semiconductors and insulators", "design": {"substrate": "GeS", "film": "V3S", "fit": 1}, "method": "One abrupt interface between two stoichiometric slabs in vacuum, at 0 K, with the film strained to the substrate. Indices are on the axes of each space group's standard setting. Each crystal was relaxed beforehand in r²SCAN+rVV10 in VASP. The learned potential PET-MAD ranked its faces and endings, and with D3 chose the arrangement, and but for magnetic metals and some other magnets set the film's thinning and inner displacements and each slab's far face, which DFT holds as they are. r²SCAN+rVV10 in our DFT code (PAW, 480 eV, dipole correction) relaxed up to 6 Å on each side of the interface, and the same atoms of each slab alone, for up to three pairs of endings. The values are those of the pair with the highest work of separation less the cost of its two cuts, which is the potential's less what the bare slabs gain in DFT. Band edges are those of the unstrained bulk crystals in HSE06, plus any spin–orbit shift from r²SCAN in VASP, lined up by the atoms' potentials in each slab's middle, and followed to the interface along any field there.", "check_against_measurements": {"summary": "The barriers were compared with published measurements on 249 pairs, whatever face was measured and with a pair's two barriers related by its measured gap, and were 0.45 eV off for electrons and 0.53 for holes (root mean square), with the largest misses on wide gaps. Their differences between two substrates under one metal beat predicting none, though for electrons only narrowly without the gaps of over 5 eV, but those between two metals on one substrate didn't: they were 0.44 eV off against 0.38, though 70% of those measured at 0.2 eV or more had the right sign. The works were compared with those of 62 pairs, mostly from liquid drops on ceramics or glass and then raised by 28% (the median by which the solid metals' calculated surface energies exceed their liquids' measured surface tensions), and were 0.76 J/m² too high on average, most of all on nitrides, SiC and diamond, and their differences were worse than predicting none (1.04 against 0.54 J/m²). The dipole is unchecked. Where two metals' barriers were calculated to differ by 0.65 eV or more, the measured difference was typically a third of that, so a ranking of metals is the calculation's, and may not hold in real contacts. The 25 electron barriers that were calculated at 0.6 eV or less, with 1.5 eV or more for holes, were 0.5 eV too low on average. About a fifth of the library was added after this comparison: most of its magnets, ordered alloys and semimetals, every crystal of over 24 atoms, and those with Pr, Nd or a noble gas. Eleven electron barriers with those metals, seven of them Cr's, were then 0.77 eV off, or 0.43 without Cr on BN, which was 2.2 eV too low. Three more were stopped unfinished.", "properties": {"electron barrier": {"bar": "missed, with an error in a change of substrate of 0.63 eV, against a bar of 0.40 and 1.31 for predicting no change", "least_change_taken_as_resolved": "0.65 eV"}, "hole barrier": {"bar": "missed, with an error in a change of substrate of 0.80 eV, against a bar of 0.40 and 1.71 for predicting no change", "least_change_taken_as_resolved": "0.8 eV"}}, "failed": {"a barrier's change between two metals on one substrate": "an error of 0.44 eV, against a bar of 0.40 and 0.38 for predicting no change", "work of separation": "an error in a change of 1.04 J/m², against a bar of 0.45 and 0.54 for predicting no change"}}, "known_limit": "Against measurements of liquid metals on crystals with a gap, this method's works of separation did worse than predicting no change. They are those of ideal, clean faces, and can be many times the measured ones, above all on diamond, SiC and nitrides.", "warnings": ["Nothing tests how far the two crystals would react in time, or whether this interface could be grown. Other faces, endings or oxygen contents can give very different values."], "caution": "Some of these results are doubtful; see the notes after them.", "substrate": {"formula": "GeS", "space_group": "Pnma", "lattice_lengths_A": [10.519, 3.602, 4.409], "face": "(100)", "cells_in_the_ending": 1, "outer_planes_before_relaxing": "GeS, GeS at 2.5 Å", "on_the_relaxed_bare_face": "each element's outermost atom lies at a depth of 0.0 Å for Ge and 0.3 Å for S", "hse06_gap_eV": 1.69, "r2scan_rvv10_gap_without_spin_orbit_coupling_eV": 1.3, "spin_orbit_coupling_included": true, "bare_ionisation_energy_eV": 5.16, "bare_electron_affinity_eV": 3.47}, "film": {"formula": "V3S", "space_group": "I-42m", "lattice_lengths_A": [9.382, 9.382, 4.521], "face": "(100)", "cells_in_the_ending": 1, "outer_planes_before_relaxing": "V, V₂S at 0.6 Å, V₂S at 1.4 Å, V at 2.0 Å", "on_the_relaxed_bare_face": "each element's outermost atom lies at a depth of 0.0 Å for V and 0.0 Å for S", "note": "The lattice lengths are the unstrained crystal's, and the bare levels the strained film's.", "bare_work_function_eV": 3.72}, "fit": "2 cells of V₃S(100) on 5 of GeS(100), with [001] along [001], in 79.4 Å² and 196 atoms; the film is strained by −2.5% and −4.0% in the plane and +3.9% along its normal", "values": {"electron_barrier_eV": 0.4, "hole_barrier_eV": 1.29, "work_of_separation_J_per_m2": 1.86, "shortest_distance_across_A": 2.32, "interface_dipole_eV": -0.15}, "standard_errors": {}, "definitions": {"electron_barrier_eV": "The substrate's conduction edge less the Fermi level.", "hole_barrier_eV": "The Fermi level less the substrate's valence edge.", "work_of_separation_J_per_m2": "The energy to part the interface into two relaxed slabs, with the film still strained.", "shortest_distance_across_A": "The shortest distance between an atom of the substrate and one of the film.", "interface_dipole_eV": "How far joining raises the film's levels against the substrate's, from where a common vacuum level puts them."}, "search": ["the learned potential PET-MAD, with D3's dispersion, relaxed 30 placings of 3 pairs of endings, and has a work of separation of 2.11 J/m² for this one", "GeS ends, before relaxing and in one cell of its face, in GeS, GeS at 2.5 Å", "V₃S ends, before relaxing and in one cell of its face, in V, V₂S at 0.6 Å, V₂S at 1.4 Å, V at 2.0 Å"], "other_endings": ["in the same DFT with V₃S ending in V₂, V₂S₂ at 0.9 Å, V₂ at 1.7 Å, V at 2.2 Å, which ranks 0.31 J/m² behind: electron barrier 0.21 eV, hole barrier 1.48 eV, dipole +0.07 eV and work of separation 1.61 J/m², with a bare work function of 3.75 eV for V₃S and V–S nearest across (its joined cell's furthest atom, of Ge, moved 0.99 Å; less sure, for charge in r²SCAN's own bands)", "in the same DFT with V₃S ending in V₂S, V at 0.7 Å, V₂ at 1.1 Å, V₂S₂ at 2.0 Å, which ranks 0.39 J/m² behind: electron barrier 0.63 eV, hole barrier 1.06 eV, dipole −0.33 eV and work of separation 1.55 J/m², with a bare work function of 3.77 eV for V₃S and V–S nearest across (its joined cell's furthest atom, of Ge, moved 1.28 Å; less sure, for a rearranged joined cell)"], "bonding": "shortest distance across 2.32 Å (V–S, the film's atom first); contacts within 1.17 times their covalent radii and 0.7 Å of both atoms' shortest: V–S 12.6 per nm² at 2.32–2.52 Å, V–Ge 16.4 per nm² at 2.37–2.69 Å, S–Ge 1.3 per nm² at 2.62 Å", "structure": {"cell_A": [[0.0, 4.409, 0.0], [-18.01, 0.0, 0.0], [0.0, 0.0, 53.76]], "symbols": "Ge S S Ge Ge S S Ge Ge S S Ge Ge S S Ge Ge S S Ge Ge S S Ge Ge S S Ge Ge S S Ge Ge S S Ge Ge S S Ge Ge S S Ge Ge S S Ge Ge S S Ge Ge S S Ge Ge S S Ge Ge S S Ge Ge S S Ge Ge S S Ge Ge S S Ge Ge S S Ge Ge S S Ge Ge S S Ge Ge S S Ge Ge S S Ge Ge S S Ge V V V V S S V V V V V S S V V V V V V V S S V V V V V S S V V V V V V V S S V V V V V S S V V V V V V V S S V V V V V S S V V V V V V V S S V V V V V S S V V V V V V V S S V V V V V S S V V V", "substrate_atoms": 100, "positions_from_the_learned_potential_A": [[-11.71, 2.65, 7.23], [-13.51, 4.25, 7.54], [-11.7, 2.06, 9.58], [-13.5, 0.46, 9.88], [-11.71, 3.83, 12.6], [-13.51, 2.24, 12.89], [-11.71, 0.03, 14.96], [-13.51, 1.63, 15.26], [-11.71, 2.78, 17.86], [-13.51, 4.38, 18.15], [-11.71, 2.17, 20.22], [-13.51, 0.58, 20.52], [-11.71, 3.83, 23.12], [-13.51, 2.24, 23.41], [-11.71, 0.03, 25.48], [-13.51, 1.63, 25.78], [-11.56, 2.8, 28.23], [-13.49, 4.32, 28.57], [-11.62, 2.05, 30.67], [-13.17, 0.29, 30.78], [-8.11, 2.65, 7.23], [-9.9, 4.25, 7.54], [-8.1, 2.06, 9.58], [-9.9, 0.46, 9.88], [-8.1, 3.83, 12.6], [-9.91, 2.24, 12.89], [-8.1, 0.03, 14.96], [-9.91, 1.63, 15.26], [-8.1, 2.78, 17.86], [-9.91, 4.38, 18.15], [-8.1, 2.17, 20.22], [-9.91, 0.58, 20.52], [-8.1, 3.83, 23.12], [-9.91, 2.24, 23.41], [-8.1, 0.03, 25.48], [-9.91, 1.63, 25.78], [-8.12, 2.78, 28.58], [-9.91, 4.31, 28.88], [-8.04, 2.26, 30.94], [-10.17, 4.33, 31.62], [-4.5, 2.65, 7.23], [-6.3, 4.25, 7.54], [-4.5, 2.06, 9.58], [-6.3, 0.46, 9.88], [-4.5, 3.83, 12.6], [-6.3, 2.24, 12.89], [-4.5, 0.03, 14.96], [-6.3, 1.63, 15.26], [-4.5, 2.78, 17.86], [-6.3, 4.38, 18.15], [-4.5, 2.17, 20.22], [-6.3, 0.58, 20.52], [-4.5, 3.83, 23.12], [-6.3, 2.24, 23.41], [-4.5, 0.03, 25.48], [-6.3, 1.63, 25.78], [-4.57, 2.87, 28.33], [-6.3, 0.04, 28.92], [-4.51, 2.18, 30.74], [-6.37, 0.73, 31.28], [-0.9, 2.65, 7.23], [-2.7, 4.25, 7.54], [-0.9, 2.06, 9.58], [-2.7, 0.46, 9.88], [-0.9, 3.83, 12.6], [-2.7, 2.24, 12.89], [-0.9, 0.03, 14.96], [-2.7, 1.63, 15.26], [-0.9, 2.78, 17.86], [-2.7, 4.38, 18.15], [-0.9, 2.17, 20.22], [-2.7, 0.58, 20.52], [-0.9, 3.83, 23.12], [-2.7, 2.24, 23.41], [-0.9, 0.03, 25.48], [-2.7, 1.63, 25.78], [-0.79, 2.79, 28.6], [-2.65, 4.39, 28.55], [-1.36, 2.27, 31.15], [-2.83, 0.49, 30.79], [-15.31, 2.65, 7.23], [-17.11, 4.25, 7.54], [-15.31, 2.06, 9.58], [-17.11, 0.46, 9.88], [-15.31, 3.83, 12.6], [-17.11, 2.24, 12.89], [-15.31, 0.03, 14.96], [-17.11, 1.63, 15.26], [-15.31, 2.78, 17.86], [-17.11, 4.38, 18.15], [-15.31, 2.17, 20.22], [-17.11, 0.58, 20.52], [-15.31, 3.83, 23.12], [-17.11, 2.24, 23.41], [-15.31, 0.03, 25.48], [-17.11, 1.63, 25.78], [-15.47, 2.95, 27.99], [-17.05, 4.31, 28.94], [-14.63, 2.33, 31.93], [-17.48, 0.23, 32.4], [-11.55, 4.3, 46.53], [-13.0, 2.15, 46.52], [-15.43, 3.27, 45.6], [-9.11, 3.19, 45.59], [-15.01, 1.06, 46.07], [-9.55, 0.98, 46.06], [-13.13, 4.31, 44.95], [-11.42, 2.13, 44.95], [-16.78, 1.02, 44.46], [-14.2, 2.09, 43.93], [-10.35, 4.36, 43.94], [-16.77, 3.22, 43.72], [-12.27, 1.02, 43.04], [-14.94, 4.31, 42.84], [-9.6, 2.14, 42.84], [-12.27, 3.22, 42.4], [-15.97, 2.06, 41.85], [-8.58, 4.38, 41.85], [-11.0, 1.0, 40.99], [-13.55, 1.03, 40.99], [-10.39, 3.22, 40.98], [-14.16, 3.23, 40.98], [-8.59, 2.07, 40.07], [-15.96, 4.38, 40.08], [-12.27, 3.22, 39.59], [-9.64, 4.31, 39.08], [-14.91, 2.14, 39.08], [-12.28, 1.02, 38.9], [-7.77, 3.23, 38.22], [-10.44, 2.12, 38.04], [-14.09, 4.33, 38.08], [-16.78, 0.99, 37.56], [-11.45, 4.29, 37.02], [-13.08, 2.17, 37.03], [-15.49, 3.16, 36.34], [-9.04, 3.3, 36.23], [-14.86, 0.97, 36.2], [-9.68, 1.08, 36.13], [-13.13, 4.24, 35.25], [-11.43, 2.21, 35.2], [-16.71, 1.03, 34.82], [-14.2, 2.14, 34.26], [-10.38, 4.28, 34.26], [-8.21, 3.25, 33.94], [-12.27, 0.96, 33.43], [-14.83, 0.09, 32.8], [-9.91, 2.14, 32.5], [-12.4, 3.17, 32.57], [-2.54, 4.3, 46.53], [-3.99, 2.15, 46.52], [-6.43, 3.27, 45.6], [-0.11, 3.19, 45.59], [-6.0, 1.06, 46.07], [-0.54, 0.98, 46.06], [-4.12, 4.31, 44.95], [-2.42, 2.13, 44.95], [-7.77, 1.02, 44.46], [-5.2, 2.09, 43.93], [-1.34, 4.36, 43.94], [-7.77, 3.22, 43.72], [-3.27, 1.02, 43.04], [-5.94, 4.31, 42.84], [-0.6, 2.14, 42.84], [-3.27, 3.22, 42.4], [-6.96, 2.06, 41.85], [-17.59, 4.38, 41.85], [-2.0, 1.0, 40.99], [-4.54, 1.03, 40.99], [-1.38, 3.22, 40.98], [-5.16, 3.23, 40.98], [-17.6, 2.07, 40.07], [-6.95, 4.38, 40.08], [-3.27, 3.22, 39.59], [-0.63, 4.31, 39.08], [-5.91, 2.14, 39.08], [-3.27, 1.02, 38.9], [-16.82, 3.2, 38.23], [-1.41, 2.1, 38.01], [-5.13, 4.34, 38.01], [-7.78, 1.02, 37.52], [-2.42, 4.26, 37.04], [-4.11, 2.14, 37.02], [-6.54, 3.17, 36.16], [-0.0, 3.23, 36.12], [-5.93, 0.96, 36.05], [-0.63, 1.03, 36.11], [-4.05, 4.23, 35.34], [-2.42, 2.16, 35.19], [-7.86, 1.07, 34.71], [-5.09, 2.18, 34.32], [-1.42, 4.37, 34.23], [-16.37, 3.23, 34.16], [-3.42, 0.93, 33.39], [-5.95, 4.35, 33.64], [-0.46, 2.39, 33.31], [-3.19, 3.18, 32.58]], "relaxed_positions_A": [[-11.71, 2.65, 7.23], [-13.51, 4.25, 7.54], [-11.7, 2.06, 9.58], [-13.5, 0.46, 9.88], [-11.71, 3.83, 12.6], [-13.51, 2.24, 12.89], [-11.71, 0.03, 14.96], [-13.51, 1.63, 15.26], [-11.71, 2.78, 17.86], [-13.51, 4.38, 18.15], [-11.71, 2.17, 20.22], [-13.51, 0.58, 20.52], [-11.71, 3.83, 23.12], [-13.51, 2.24, 23.41], [-11.71, 0.03, 25.48], [-13.51, 1.63, 25.78], [-11.6, 2.81, 28.24], [-13.54, 4.29, 28.54], [-11.67, 2.07, 30.63], [-13.26, 0.32, 30.79], [-8.11, 2.65, 7.23], [-9.9, 4.25, 7.54], [-8.1, 2.06, 9.58], [-9.9, 0.46, 9.88], [-8.1, 3.83, 12.6], [-9.91, 2.24, 12.89], [-8.1, 0.03, 14.96], [-9.91, 1.63, 15.26], [-8.1, 2.78, 17.86], [-9.91, 4.38, 18.15], [-8.1, 2.17, 20.22], [-9.91, 0.58, 20.52], [-8.1, 3.83, 23.12], [-9.91, 2.24, 23.41], [-8.1, 0.03, 25.48], [-9.91, 1.63, 25.78], [-8.12, 2.82, 28.57], [-9.93, 4.34, 28.94], [-8.09, 2.27, 30.92], [-10.19, 4.36, 31.53], [-4.5, 2.65, 7.23], [-6.3, 4.25, 7.54], [-4.5, 2.06, 9.58], [-6.3, 0.46, 9.88], [-4.5, 3.83, 12.6], [-6.3, 2.24, 12.89], [-4.5, 0.03, 14.96], [-6.3, 1.63, 15.26], [-4.5, 2.78, 17.86], [-6.3, 4.38, 18.15], [-4.5, 2.17, 20.22], [-6.3, 0.58, 20.52], [-4.5, 3.83, 23.12], [-6.3, 2.24, 23.41], [-4.5, 0.03, 25.48], [-6.3, 1.63, 25.78], [-4.61, 2.86, 28.28], [-6.32, 0.04, 28.85], [-4.54, 2.22, 30.65], [-6.38, 0.8, 31.26], [-0.9, 2.65, 7.23], [-2.7, 4.25, 7.54], [-0.9, 2.06, 9.58], [-2.7, 0.46, 9.88], [-0.9, 3.83, 12.6], [-2.7, 2.24, 12.89], [-0.9, 0.03, 14.96], [-2.7, 1.63, 15.26], [-0.9, 2.78, 17.86], [-2.7, 4.38, 18.15], [-0.9, 2.17, 20.22], [-2.7, 0.58, 20.52], [-0.9, 3.83, 23.12], [-2.7, 2.24, 23.41], [-0.9, 0.03, 25.48], [-2.7, 1.63, 25.78], [-0.81, 2.74, 28.64], [-2.67, 4.34, 28.49], [-1.44, 2.29, 31.12], [-2.89, 0.48, 30.74], [-15.31, 2.65, 7.23], [-17.11, 4.25, 7.54], [-15.31, 2.06, 9.58], [-17.11, 0.46, 9.88], [-15.31, 3.83, 12.6], [-17.11, 2.24, 12.89], [-15.31, 0.03, 14.96], [-17.11, 1.63, 15.26], [-15.31, 2.78, 17.86], [-17.11, 4.38, 18.15], [-15.31, 2.17, 20.22], [-17.11, 0.58, 20.52], [-15.31, 3.83, 23.12], [-17.11, 2.24, 23.41], [-15.31, 0.03, 25.48], [-17.11, 1.63, 25.78], [-15.47, 2.81, 28.27], [-17.06, 4.26, 29.02], [-14.66, 2.35, 31.87], [-17.53, 0.31, 32.39], [-11.53, 4.3, 46.55], [-12.98, 2.16, 46.55], [-15.41, 3.28, 45.62], [-9.1, 3.19, 45.62], [-14.99, 1.07, 46.09], [-9.53, 0.99, 46.08], [-13.11, 4.32, 44.97], [-11.4, 2.14, 44.97], [-16.76, 1.03, 44.48], [-14.18, 2.1, 43.95], [-10.33, 4.36, 43.96], [-16.76, 3.23, 43.74], [-12.25, 1.02, 43.07], [-14.93, 4.32, 42.86], [-9.59, 2.14, 42.86], [-12.26, 3.23, 42.42], [-15.95, 2.07, 41.87], [-8.56, 4.39, 41.87], [-10.98, 1.01, 41.01], [-13.53, 1.04, 41.01], [-10.37, 3.22, 41.0], [-14.15, 3.24, 41.01], [-8.58, 2.08, 40.1], [-15.94, 4.38, 40.1], [-12.26, 3.23, 39.61], [-9.62, 4.31, 39.1], [-14.9, 2.15, 39.1], [-12.26, 1.03, 38.92], [-7.74, 3.24, 38.23], [-10.44, 2.12, 38.08], [-14.06, 4.34, 38.11], [-16.76, 1.01, 37.56], [-11.45, 4.28, 37.01], [-13.05, 2.19, 37.03], [-15.46, 3.16, 36.34], [-9.05, 3.32, 36.24], [-14.82, 0.98, 36.21], [-9.68, 1.09, 36.15], [-13.14, 4.24, 35.21], [-11.38, 2.23, 35.16], [-16.71, 1.0, 34.84], [-14.17, 2.14, 34.22], [-10.31, 4.26, 34.2], [-8.11, 3.25, 33.97], [-12.23, 0.97, 33.41], [-14.91, 0.09, 32.83], [-9.95, 2.2, 32.47], [-12.39, 3.18, 32.54], [-2.52, 4.3, 46.55], [-3.97, 2.16, 46.55], [-6.41, 3.28, 45.62], [-0.09, 3.19, 45.62], [-5.98, 1.07, 46.09], [-0.52, 0.99, 46.08], [-4.11, 4.32, 44.97], [-2.4, 2.14, 44.97], [-7.75, 1.03, 44.48], [-5.18, 2.1, 43.95], [-1.32, 4.36, 43.96], [-7.75, 3.23, 43.74], [-3.25, 1.02, 43.07], [-5.92, 4.32, 42.86], [-0.58, 2.14, 42.86], [-3.25, 3.23, 42.42], [-6.95, 2.07, 41.87], [-17.57, 4.39, 41.87], [-1.98, 1.01, 41.01], [-4.53, 1.04, 41.01], [-1.36, 3.22, 41.0], [-5.14, 3.24, 41.01], [-17.58, 2.08, 40.1], [-6.93, 4.38, 40.1], [-3.25, 3.23, 39.61], [-0.61, 4.31, 39.1], [-5.89, 2.15, 39.1], [-3.26, 1.03, 38.92], [-16.81, 3.2, 38.24], [-1.4, 2.1, 38.05], [-5.1, 4.35, 38.06], [-7.77, 1.04, 37.51], [-2.42, 4.27, 37.04], [-4.07, 2.17, 37.03], [-6.54, 3.21, 36.12], [0.02, 3.23, 36.08], [-5.91, 0.99, 36.12], [-0.63, 1.03, 36.13], [-4.04, 4.26, 35.34], [-2.42, 2.19, 35.16], [-7.85, 1.08, 34.71], [-5.1, 2.16, 34.34], [-1.44, 4.43, 34.19], [-16.36, 3.19, 34.17], [-3.48, 0.93, 33.35], [-5.87, 4.29, 33.57], [-0.46, 2.46, 33.26], [-3.27, 3.18, 32.55]], "largest_force_eV_per_A": 0.037}, "notes_on_the_results": {"warnings": ["The joined cell has rearranged, moving an atom of Ge in GeS by 1.5 Å, and another search could end elsewhere.", "The crystals have begun to react or mix, and the values include that. These atoms have lost at least half of their shortest bonds to their own crystal, and are bonded to the other: 1 Ge of GeS (from S to V)."]}, "run_times": ["structure search with the learned potential PET-MAD and D3 (196 atoms): 538 s on 16 vCPUs (AMD EPYC).", "r²SCAN+rVV10 potentials and edges of a bulk crystal in our DFT code (8 atoms): 6 s on 16 vCPUs (Intel Xeon).", "HSE06 band edges of a bulk crystal in our DFT code (8 atoms): 6 s on 16 vCPUs (AMD EPYC).", "r²SCAN+rVV10 relaxation of a slab in our DFT code, 7 runs (96 to 196 atoms): 122 to 2,355 s each on 16 vCPUs (AMD EPYC, Intel Xeon).", "r²SCAN+rVV10 single point of a slab in our DFT code, 3 runs (196 atoms): 220 to 498 s each on 60 vCPUs (AMD EPYC, Intel Xeon).", "r²SCAN+rVV10 single point of a slab in our DFT code, 4 runs (96 to 100 atoms): 148 to 336 s each on 16 vCPUs (Intel Xeon)."]}